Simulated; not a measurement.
{"property": "local vibrational modes of a defect", "host": "Hf₀.₅Zr₀.₅O₂ in hafnia's polar orthorhombic form, with Hf and Zr in alternate (001) planes", "formula": "HfZrO4", "defect": "F on a site of O paired with an interstitial H", "symbol": "F_O–H_i", "charge": "-2", "space_group_of_the_host": "Pc", "series": ["Local modes of an interstitial H paired with another defect, in Hf₀.₅Zr₀.₅O₂ in hafnia's polar orthorhombic form, with Hf and Zr in alternate (001) planes", "Local modes of F_O–H_i in Hf₀.₅Zr₀.₅O₂ in hafnia's polar orthorhombic form, with Hf and Zr in alternate (001) planes, by charge", "Local modes of F_O–H_i(-2) across hosts"], "method": "Every value is calculated by DFT, and not measured, in the plane-wave PAW program VASP 6.6.1, and is in the meta-GGA r²SCAN unless it's under another method's name. The cell has 144 sites, on the lattice of r²SCAN in our DFT code, with one mean-value k-point, a cutoff of 500 eV and the PAW files F_GW_new, H_GW, Hf_sv_GW, O_GW_new and Zr_sv_GW. Its charge has a uniform background, and its forces no correction for that. Each run began with a rough one in PBEsol, from neutral atoms, whose mismatch in charge can set off a BRMIX warning there. The form and spin that it starts from were the lowest at this charge in HSE06, in a search of many sites, shapes and spins in our DFT code, on an earlier build, in which this charge is stable for some Fermi levels. That leaves out states whose carrier spreads into the host's bands. Such a search misses a lower form in about 4% of cases. r²SCAN relaxed that start, and moved each light atom (H#2 and F#1) by ±0.02 Å along three axes. The other force constants began as the perfect supercell's in r²SCAN, with guessed springs for new bonds. Those that a local mode needs were then calculated, by further moves along it, until at least 95% of it lay along calculated moves. That analysis is by our own code. To compare methods, r²SCAN, the screened hybrid HSE06 and the GGAs PBEsol and RPBE were each set to relax the defect in a cell of 96 sites with one k-point, and to move it there along the highest of those modes, up to three (only the highest of a degenerate set), allowing for a small change in their shape. All keep that one lattice. Each method's own would change its values. There is no dispersion term, spin–orbit coupling, temperature or zero-point expansion of the lattice.", "lab_check": "For modes of H, r²SCAN passed a check against 43 measured lines, mostly stretches, in Si, Ge, III–V and II–VI compounds and oxides. Taking the anharmonic fundamental where one is given, it was 3.3% off on average and 12% at worst, and its changes between defects in one host were 15% off, with the right sign in all 61 that were over 3%. Ten of those stretches have only a harmonic value, which was 5% too high on average. With the same anharmonic shifts, HSE06 was about 4% off (mostly too high), PBEsol 6% (mostly too low) and RPBE 3%. For modes of heavier atoms, r²SCAN passed a check against 45 measured lines in semiconductors, with none in an oxide. It found no mode for one. Its harmonic values of the rest were 2.0% off on average and 9% at worst, and its changes between defects in one host were 8% off, with the right sign in 269 of the 270 that were over 3%. HSE06 was about 2% off, and PBEsol and RPBE 3 to 4% too low. Over both H and heavier atoms, 45 isotope shifts were 4.6% off. Most of the measured lines were read in abstracts, reviews and tables, and no mode in a gap of the host's bands was among them.", "known_error": "Most defects' modes in such crystals differ by under 3% between this cell and a smaller one. But among those for which the smaller was given up, as here, they differed by up to 15%, and no cell larger than this one was tried. Harder PAW files at 950 eV changed 115 defects' modes by 0.5% on average and 7% at most. Moving every atom changed three defects' by at most 0.2%. A mode near a band's edge can count as local in one cell and not in another, and one can be missed if it's weakly localised, above all in a gap, or if it lies mostly on a displaced neighbour. Under 1,000 cm⁻¹ HSE06's values, which come from its forces, are now and then rough. ", "definitions": "A local mode here lies outside the perfect crystal's phonon bands (over 1% above their top, or in a gap and 2.5% clear of them), and has at least 30% of its kinetic energy on the light atoms and their neighbours. The defect's other atoms may have modes of their own, which are given apart, and only where they were calculated and lie over 2% above the bands. The point group is that of the atoms within about 3 Å of the defect, to 0.05 Å. Modes that it makes degenerate are given as one, at their mean, since the cell's shape and its k-points can split them, and can lower the point group too. Wavenumbers are harmonic unless they're called anharmonic, and are for each element's commonest isotope. Whether a mode shows in infrared absorption or Raman scattering isn't calculated. A light atom's force constants and own wavenumbers are with every other atom held, along its three principal axes, and aren't lines of a spectrum. Its quartiles are those of the wavenumbers among which its kinetic energy along that axis is shared once all atoms move. Inside the host's bands these are rough, since they rest mostly on the perfect crystal's force constants, and are no sharp lines. A small v is a vacancy.", "notes": ["A smaller cell, of 96 sites, was tried first and given up. A light atom's bond came out 0.6% off the search's."], "structure_in_r²SCAN": {"shape": "One F lies 0.34 Å from a 3-fold site of O, with 1 Hf at 2.17 Å, 1 H at 2.22 Å, 2 Zr at 2.24 to 2.32 Å and 5 O at 2.52 to 2.73 Å. One H lies between the sites, with 2 Zr at 1.92 to 2.21 Å, 1 Hf at 2.04 Å, 2 O at 2.10 to 2.23 Å and 1 F at 2.22 Å. Those two atoms are 2.22 Å apart. Of the host's other atoms, these have drawn together: O–Zr from 3.45 to 2.59 Å.", "point_group": "C1", "atoms_Å": {"F#1": "0.000 0.000 0.000", "H#2": "-1.360 0.519 1.675", "Zr#3": "-1.287 -1.346 1.244", "Hf#4": "-0.699 1.147 3.497", "O#5": "-2.281 2.299 2.301", "Hf#6": "-0.734 1.197 -1.660", "Zr#7": "-3.466 0.946 1.167", "O#8": "-1.352 -0.816 3.465", "Zr#9": "1.721 1.211 0.977", "O#10": "-2.547 -0.308 -0.180", "O#11": "0.616 2.418 -0.335", "O#12": "2.484 -0.504 0.205", "O#13": "1.057 0.173 -2.343"}, "largest_force_left_eV/Å": 0.003}, "electrons_in_r²SCAN": {"net_spin_μB": 0, "least_gap_within_one_spin_at_the_k_point_eV": 1.28, "energies_of_other_net_spins_above_it_unrelaxed_with_96_sites_and_one_k_point_eV": {"2 μB": 1.05}}, "top_of_the_host's_phonon_bands_in_r²SCAN": "784 cm⁻¹, from the force constants of a perfect cell of 144 sites. Those lack the long-range field of the longest longitudinal optical waves, which may lie higher, or in a gap. Without that field a gap among the optical bands can also close, and a mode in it then isn't listed.", "local_modes": [{"r²SCAN_wavenumber_cm⁻¹": 1707, "degeneracy": 1, "lies": "118% above the host's phonon bands", "shares_of_its_kinetic_energy": {"H#2": 0.99}, "moves_for_a_longest_of_1": {"H#2": "-0.16 0.89 0.42"}, "changes_of_bonds_with_those_moves": {"H#2–Zr#3": 0.98, "H#2–Hf#4": -0.6, "H#2–O#5": -0.98, "H#2–Zr#7": -0.23, "F#1–H#2": 0.63, "H#2–O#8": 0.2, "H#2–O#10": 0.57}, "isotopes_in_r²SCAN": [{"change": "D in place of H at H#2", "wavenumber_cm⁻¹": 1217, "shift_cm⁻¹": -490.5, "ratio_of_H's_to_D's": 1.403}], "by_method_with_96_sites_and_one_k_point_cm⁻¹": {"r²SCAN": 1719, "HSE06": 1713, "PBEsol": 1677, "RPBE": 1711}, "methods'_range_as_%_of_their_mean": 2.4}, {"r²SCAN_wavenumber_cm⁻¹": 1290, "degeneracy": 1, "lies": "65% above the host's phonon bands", "shares_of_its_kinetic_energy": {"H#2": 0.97}, "moves_for_a_longest_of_1": {"H#2": "-0.25 0.37 -0.89"}, "changes_of_bonds_with_those_moves": {"H#2–Zr#3": 0.17, "H#2–Hf#4": 0.77, "H#2–O#5": -0.17, "H#2–Zr#7": -0.51, "F#1–H#2": -0.44, "H#2–O#8": 0.97, "H#2–O#10": -0.72}, "isotopes_in_r²SCAN": [{"change": "D in place of H at H#2", "wavenumber_cm⁻¹": 932, "shift_cm⁻¹": -358.5, "ratio_of_H's_to_D's": 1.385}], "by_method_with_96_sites_and_one_k_point_cm⁻¹": {"r²SCAN": 1307, "HSE06": 1306, "PBEsol": 1262, "RPBE": 1284}, "methods'_range_as_%_of_their_mean": 3.5}, {"r²SCAN_wavenumber_cm⁻¹": 857, "degeneracy": 1, "lies": "9% above the host's phonon bands", "shares_of_its_kinetic_energy": {"H#2": 0.8, "O#10": 0.04, "O#5": 0.03}, "moves_for_a_longest_of_1": {"H#2": "0.94 0.26 -0.20", "O#5": "0.02 0.04 0.02", "O#10": "-0.01 -0.03 -0.05"}, "changes_of_bonds_with_those_moves": {"H#2–Zr#3": 0.18, "H#2–Hf#4": -0.21, "H#2–O#5": 0.28, "H#2–Zr#7": 0.8, "F#1–H#2": -0.7, "H#2–O#8": 0.32, "H#2–O#10": 0.46}, "isotopes_in_r²SCAN": [{"change": "D in place of H at H#2", "no_value": "It then mixes with other modes, or no longer counts as local."}], "by_method_with_96_sites_and_one_k_point_cm⁻¹": {"r²SCAN": 863, "HSE06": 872, "PBEsol": 819, "RPBE": 840}, "methods'_range_as_%_of_their_mean": 6.3}], "light_atoms_in_r²SCAN": [{"atom": "H#2", "neighbours_Å": {"Zr#3": 1.916, "Hf#4": 2.037, "O#5": 2.1, "Zr#7": 2.208, "F#1": 2.219, "O#8": 2.233, "O#10": 2.352}, "principal_axes": [{"axis": "-0.16 0.89 0.42", "force_constant_eV/Å²": 10.7, "own_wavenumber_cm⁻¹": 1697, "quartiles_cm⁻¹": [1710, 1710, 1710]}, {"axis": "-0.24 0.38 -0.89", "force_constant_eV/Å²": 6.01, "own_wavenumber_cm⁻¹": 1274, "quartiles_cm⁻¹": [1290, 1290, 1290]}, {"axis": "0.96 0.24 -0.15", "force_constant_eV/Å²": 2.43, "own_wavenumber_cm⁻¹": 809, "quartiles_cm⁻¹": [860, 860, 860]}], "harmonic_zero_point_energy_saved_by_D_meV": 68}, {"atom": "F#1", "neighbours_Å": {"Hf#6": 2.175, "H#2": 2.219, "Zr#3": 2.24, "Zr#9": 2.32, "O#11": 2.517, "O#12": 2.543, "O#10": 2.572, "O#13": 2.576}, "principal_axes": [{"axis": "-0.51 -0.58 0.63", "force_constant_eV/Å²": 12.3, "own_wavenumber_cm⁻¹": 420, "quartiles_cm⁻¹": [350, 400, 480]}, {"axis": "-0.86 0.29 -0.43", "force_constant_eV/Å²": 8.66, "own_wavenumber_cm⁻¹": 352, "quartiles_cm⁻¹": [280, 330, 390]}, {"axis": "-0.07 0.76 0.65", "force_constant_eV/Å²": 5.01, "own_wavenumber_cm⁻¹": 268, "quartiles_cm⁻¹": [180, 210, 250]}]}], "bonds_by_method_with_96_sites_and_one_k_point_Å": {"H#2–Zr#3": {"r²SCAN": 1.913, "HSE06": 1.917, "PBEsol": 1.919, "RPBE": 1.912}, "F#1–Hf#6": {"r²SCAN": 2.178, "HSE06": 2.182, "PBEsol": 2.184, "RPBE": 2.196}}, "host_crystal": {"primitive_cell_Å": ["0.0000 5.0511 0.0000", "-0.0077 0.0000 5.0781", "5.2654 0.0000 -0.0080"], "supercell_matrices": {"144 sites": [[-2, 1, -1], [1, -2, -1], [-1, -2, 1]], "96 sites": [[0, 0, 2], [1, 2, 0], [-2, 0, 1]]}}, "run_times": ["r²SCAN relaxation, force constants and local modes, in VASP, in the small cell (97 atoms): 2,922 s on 16 vCPUs (AMD EPYC).", "r²SCAN relaxation, force constants and local modes, in VASP, in the main cell (145 atoms): 4,977 s on 32 vCPUs (Intel Xeon).", "r²SCAN relaxation and displacements, in VASP, in the small cell (97 atoms): 2,073 s on 16 vCPUs (AMD EPYC).", "HSE06 relaxation and displacements, in VASP, in the small cell (97 atoms): 10,643 s on 32 vCPUs (AMD EPYC).", "PBEsol relaxation and displacements, in VASP, in the small cell (97 atoms): 1,245 s on 16 vCPUs (AMD EPYC).", "RPBE relaxation and displacements, in VASP, in the small cell (97 atoms): 1,436 s on 16 vCPUs (AMD EPYC).", "r²SCAN single point at another spin, in VASP, in the small cell (97 atoms): 666 s on 16 vCPUs (AMD EPYC)."]}